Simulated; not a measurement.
{"material": "Pnma YFeO₃(001) on P4₂/mnm MgF₂(100)", "family": "junctions of semiconductors and insulators", "design": {"substrate": "MgF2", "film": "YFeO3", "fit": 1}, "method": "One abrupt interface between two stoichiometric slabs in vacuum, at 0 K, with the film strained to the substrate. Indices are on the axes of each space group's standard setting. Each crystal was relaxed beforehand in r²SCAN+rVV10 in VASP. The learned potential PET-MAD ranked its faces and endings, and with D3 chose the arrangement, and but for magnetic metals and some other magnets set the film's thinning and inner displacements and each slab's far face, which DFT holds as they are. r²SCAN+rVV10 in our DFT code (PAW, 480 eV, dipole correction) relaxed up to 6 Å on each side of the interface, and the same atoms of each slab alone, for up to three pairs of endings. The values are those of the pair with the highest work of separation less the cost of its two cuts, which is the potential's less what the bare slabs gain in DFT. Band edges are those of the unstrained bulk crystals in HSE06, plus any spin–orbit shift from r²SCAN in VASP, lined up by the atoms' potentials in each slab's middle, and followed to the interface along any field there.", "check_against_measurements": {"summary": "The valence offsets were compared with published measurements on 103 pairs, whatever face was measured, and the conduction offsets on 40, many of them derived from measured gaps. They were 0.91 and 0.93 eV off (root mean square). Half of the valence offsets were within 0.38 eV, but 19 missed by over 1 eV, and the worst by 3.9 eV. Sorted afterwards, those with a face that is said to be made neutral by a partly filled plane, or with a warning of a field, did no better than predicting no change, and those with a gap of over 6 eV were about 1.2 eV off. The work and the dipole are unchecked. About a fifth of the library was added after this comparison: most of its magnets, ordered alloys and semimetals, every crystal of over 24 atoms, and those with Pr, Nd or a noble gas.", "properties": {"valence offset": {"bar": "missed, with a mean error in a change of 0.92 eV, against a bar of 0.35 and 1.76 for predicting no change", "least_change_taken_as_resolved": "0.95 eV"}, "conduction offset": {"bar": "missed, with a mean error in a change of 0.70 eV, against a bar of 0.35 and 1.42 for predicting no change", "least_change_taken_as_resolved": "0.95 eV"}}}, "warnings": ["HSE06 can miss a magnet's gap by over 1 eV. It makes those of iron(III)'s and chromium(III)'s oxides too wide, and those of manganese(II)'s compounds too narrow.", "Nothing tests how far the two crystals would react in time, or whether this interface could be grown. Other faces, endings or oxygen contents can give very different values."], "caution": "Some of these results are doubtful; see the notes after them.", "substrate": {"formula": "MgF2", "space_group": "P4_2/mnm", "lattice_lengths_A": [4.586, 4.586, 3.027], "face": "(100)", "cells_in_the_ending": 1, "outer_planes_before_relaxing": "F, Mg at 0.9 Å, F at 1.8 Å, F at 2.3 Å", "on_the_relaxed_bare_face": "each element's outermost atom lies at a depth of 0.0 Å for F and 1.0 Å for Mg", "hse06_gap_eV": 9.63, "r2scan_rvv10_gap_without_spin_orbit_coupling_eV": 8.14, "spin_orbit_coupling_included": false, "bare_ionisation_energy_eV": 11.62, "bare_electron_affinity_eV": 1.99}, "film": {"formula": "YFeO3", "space_group": "Pnma", "lattice_lengths_A": [5.588, 7.568, 5.253], "face": "(001)", "cells_in_the_ending": 1, "outer_planes_before_relaxing": "O₂, O at 0.4 Å, Y₂Fe₂ at 1.0 Å, O at 1.6 Å", "on_the_relaxed_bare_face": "each element's outermost atom lies at a depth of 0.0 Å for O, 0.8 Å for Y and 0.9 Å for Fe", "space_group_note": "The group is that without the spins. The cell was relaxed in a magnetic order of lower symmetry.", "note": "The lattice lengths are the unstrained crystal's, and the bare levels the strained film's.", "hse06_gap_eV": 3.63, "r2scan_rvv10_gap_without_spin_orbit_coupling_eV": 1.64, "spin_orbit_coupling_included": false, "bare_ionisation_energy_eV": 6.64, "bare_electron_affinity_eV": 3.01}, "fit": "1 cell of YFeO₃(001) on 3 of MgF₂(100), with [100] along [01-1], in 41.6 Å² and 162 atoms; the film is strained by +2.7% and −4.1% in the plane and +0.8% along its normal", "values": {"valence_offset_eV": 3.31, "conduction_offset_eV": -2.69, "work_of_separation_J_per_m2": 1.81, "shortest_distance_across_A": 2.01, "interface_dipole_eV": -1.67, "alignment": "straddling (type I), with the lower conduction edge in YFeO₃ and the higher valence edge in YFeO₃"}, "standard_errors": {}, "definitions": {"valence_offset_eV": "The film's valence edge less the substrate's.", "conduction_offset_eV": "The film's conduction edge less the substrate's.", "work_of_separation_J_per_m2": "The energy to part the interface into two relaxed slabs, with the film still strained.", "shortest_distance_across_A": "The shortest distance between an atom of the substrate and one of the film.", "interface_dipole_eV": "How far joining raises the film's levels against the substrate's, from where a common vacuum level puts them."}, "search": ["the learned potential PET-MAD, with D3's dispersion, relaxed 32 placings, and has a work of separation of 2.03 J/m² for this one", "MgF₂ ends, before relaxing and in one cell of its face, in F, Mg at 0.9 Å, F at 1.8 Å, F at 2.3 Å", "YFeO₃ ends, before relaxing and in one cell of its face, in O₂, O at 0.4 Å, Y₂Fe₂ at 1.0 Å, O at 1.6 Å", "the potential has no spin, and was given Ga in place of Fe"], "other_endings": [], "bonding": "shortest distance across 2.01 Å (Fe–F, the film's atom first); contacts within 1.17 times their covalent radii and 0.7 Å of both atoms' shortest: Fe–F 4.8 per nm² at 2.01–2.07 Å, O–Mg 9.6 per nm² at 2.04–2.31 Å, Y–F 4.8 per nm² at 2.14–2.24 Å", "magnetism": ["bulk YFeO₃ is antiferromagnetic, with 4.0 µB on Fe, which came lowest from 4 collinear starts in VASP's r²SCAN before it was relaxed, by 82 meV for each magnetic atom; longer and non-collinear orders weren't tried, and the real crystal's may differ", "in our DFT code's spheres, which differ from VASP's, its magnetic atoms nearest the interface have 3.8 µB on Fe, against 3.6 µB on Fe at the bare face; inside the slab they have 3.8 µB on Fe", "YFeO₃'s cells are counted as magnetic ones, and its slab's moments needn't cancel", "YFeO₃'s edges leave out spin–orbit coupling", "with spins started as in the bulk, the joined cell has 0.0 µB, and its parts 0.0"], "moments_of_the_structures_atoms_bohr_magnetons": [0.0, -0.0, 0.0, 0.0, -0.0, 0.0, 0.0, -0.0, 0.0, 0.0, -0.0, 0.0, 0.0, -0.0, 0.0, 0.0, -0.0, -0.0, -0.0, 0.0, -0.0, 0.0, -0.0, -0.06, 0.0, -0.0, 0.0, 0.0, -0.0, 0.0, 0.0, -0.0, 0.0, 0.0, 0.0, 0.0, 0.0, -0.0, 0.0, 0.0, -0.0, -0.0, -0.0, -0.0, 0.0, -0.0, 0.0, 0.05, 0.0, -0.0, 0.0, 0.0, -0.0, 0.0, 0.0, -0.0, 0.0, 0.0, -0.0, 0.0, 0.0, -0.0, 0.0, 0.0, -0.0, 0.0, -0.0, 0.0, -0.0, 0.0, -0.0, 0.0, -0.17, 0.16, -0.0, 0.0, 3.61, -3.6, 0.0, -0.03, 0.05, -0.01, -0.07, 0.05, 0.01, -0.0, -3.73, 3.75, -0.0, 0.01, -0.01, -0.0, 0.01, -0.0, -0.01, 0.0, 3.79, -3.76, 0.0, -0.01, 0.01, -0.0, -0.01, 0.0, 0.01, -0.0, -3.79, 3.77, -0.0, 0.01, -0.01, 0.01, 0.01, -0.01, -0.01, 0.0, 3.79, -3.77, 0.0, -0.01, 0.01, -0.0, -0.01, 0.0, 0.01, -0.0, -3.79, 3.77, -0.0, 0.01, -0.01, 0.0, 0.01, -0.01, -0.01, 0.0, 3.79, -3.77, 0.0, -0.01, 0.01, -0.01, -0.02, -0.01, 0.0, -0.0, -3.76, 3.77, -0.0, 0.01, -0.03, 0.05, 0.08, -0.01, 0.02, 0.0, 3.76, -3.79, 0.0, -0.04, -0.17, 0.14], "structure": {"cell_A": [[3.027, 4.586, 0.0], [-6.053, 4.586, 0.0], [0.0, 0.0, 56.0]], "symbols": "F Mg F F Mg F F Mg F F Mg F F Mg F F Mg F F Mg F F Mg F F Mg F F Mg F F Mg F F Mg F F Mg F F Mg F F Mg F F Mg F F Mg F F Mg F F Mg F F Mg F F Mg F F Mg F F Mg F F Mg F O O O Y Fe Fe Y O O O O O O Y Fe Fe Y O O O O O O Y Fe Fe Y O O O O O O Y Fe Fe Y O O O O O O Y Fe Fe Y O O O O O O Y Fe Fe Y O O O O O O Y Fe Fe Y O O O O O O Y Fe Fe Y O O O O O O Y Fe Fe Y O O O", "substrate_atoms": 72, "positions_from_the_learned_potential_A": [[-3.03, 6.22, 7.15], [-1.51, 6.82, 8.13], [-3.03, 7.89, 8.98], [-1.51, 5.54, 9.59], [-3.03, 4.59, 10.47], [-4.54, 3.66, 11.36], [-3.03, 5.96, 11.88], [-1.51, 6.88, 12.78], [-3.03, 7.78, 13.68], [-1.51, 5.49, 14.17], [-3.03, 4.59, 15.07], [-4.54, 3.68, 15.98], [-3.03, 5.97, 16.46], [-1.51, 6.88, 17.36], [-3.03, 7.78, 18.27], [-1.51, 5.49, 18.75], [-3.03, 4.59, 19.66], [-4.55, 3.67, 20.55], [-3.06, 5.96, 21.07], [-1.52, 6.86, 21.91], [-3.0, 7.76, 22.94], [-1.49, 5.47, 23.26], [-3.03, 4.54, 24.17], [-2.78, 6.11, 25.36], [-0.0, 1.64, 7.15], [-4.54, 6.82, 8.13], [-0.0, 3.31, 8.98], [-4.54, 5.54, 9.59], [-0.0, 0.0, 10.47], [1.51, 3.66, 11.36], [0.0, 1.37, 11.88], [1.51, 2.29, 12.78], [-0.0, 3.2, 13.68], [-4.54, 5.49, 14.17], [0.0, 0.0, 15.07], [1.51, 3.68, 15.98], [0.0, 1.39, 16.46], [1.51, 2.29, 17.36], [-0.0, 3.2, 18.27], [-4.54, 5.49, 18.75], [0.0, 0.0, 19.66], [1.52, 3.67, 20.58], [0.01, 1.37, 21.08], [1.5, 2.31, 22.0], [0.02, 3.25, 22.86], [-4.59, 5.49, 23.45], [-3.03, 9.1, 24.38], [1.34, 3.5, 25.2], [-0.0, 6.22, 7.15], [-1.51, 2.24, 8.13], [-3.03, 3.31, 8.98], [1.51, 5.54, 9.59], [-0.0, 4.59, 10.47], [-1.51, 3.66, 11.36], [0.0, 5.96, 11.88], [-1.51, 2.29, 12.78], [-3.03, 3.2, 13.68], [1.51, 5.49, 14.17], [-0.0, 4.59, 15.07], [-1.51, 3.68, 15.98], [0.0, 5.97, 16.46], [-1.51, 2.29, 17.36], [-3.03, 3.2, 18.27], [1.51, 5.49, 18.75], [-0.0, 4.59, 19.66], [-1.52, 3.69, 20.57], [0.03, 5.98, 21.04], [-1.49, 2.3, 21.98], [-3.06, 3.17, 22.83], [1.54, 5.5, 23.41], [-0.01, 4.73, 24.29], [-1.48, 3.64, 24.96], [-2.56, 5.07, 48.85], [0.2, 2.99, 48.8], [-3.19, 7.7, 48.42], [-1.82, 3.19, 48.04], [1.34, 4.2, 47.9], [-1.75, 6.54, 47.93], [-4.53, 5.82, 48.0], [0.04, 5.79, 47.73], [-4.06, 3.69, 46.95], [-0.46, 0.84, 46.94], [-2.48, 5.98, 46.25], [1.11, 3.19, 46.28], [-1.49, 3.42, 45.89], [-2.91, 8.09, 45.47], [-0.12, 2.05, 45.33], [-3.15, 4.38, 45.33], [-0.3, 5.26, 45.27], [-4.77, 5.34, 44.78], [-0.66, 7.32, 44.3], [1.66, 5.56, 44.29], [-2.2, 5.05, 43.73], [0.17, 3.22, 43.73], [-3.24, 7.66, 43.27], [-1.82, 2.95, 42.79], [1.42, 4.38, 42.7], [-1.61, 6.68, 42.7], [-4.43, 5.82, 42.62], [0.02, 5.7, 42.13], [-4.05, 3.72, 41.68], [-0.36, 0.95, 41.68], [-2.54, 6.01, 41.08], [1.15, 3.25, 41.08], [-1.5, 3.41, 40.63], [-2.92, 8.11, 40.14], [-0.1, 2.09, 40.06], [-3.12, 4.38, 40.06], [-0.3, 5.24, 39.98], [-4.75, 5.36, 39.49], [-0.68, 7.34, 39.04], [1.68, 5.52, 39.03], [-2.2, 5.05, 38.43], [0.17, 3.22, 38.43], [-3.24, 7.66, 37.98], [-1.82, 2.95, 37.49], [1.42, 4.38, 37.41], [-1.61, 6.68, 37.41], [-4.43, 5.82, 37.33], [0.02, 5.7, 36.84], [-4.05, 3.72, 36.39], [-0.36, 0.95, 36.38], [-2.54, 6.01, 35.78], [1.15, 3.25, 35.79], [-1.5, 3.41, 35.33], [-2.92, 8.11, 34.84], [-0.1, 2.09, 34.76], [-3.12, 4.38, 34.76], [-0.3, 5.24, 34.68], [-4.75, 5.36, 34.19], [-0.68, 7.34, 33.74], [1.68, 5.52, 33.74], [-2.2, 5.05, 33.14], [0.17, 3.22, 33.14], [-3.24, 7.66, 32.68], [-1.82, 2.95, 32.2], [1.42, 4.38, 32.11], [-1.61, 6.68, 32.11], [-4.43, 5.82, 32.03], [0.02, 5.7, 31.54], [-4.04, 3.72, 31.08], [-0.37, 0.92, 31.1], [-2.53, 6.03, 30.5], [1.15, 3.2, 30.54], [-1.5, 3.42, 30.03], [-2.92, 8.1, 29.61], [-0.1, 2.12, 29.53], [-3.12, 4.38, 29.45], [-0.37, 5.3, 29.36], [-4.77, 5.38, 28.99], [-0.68, 7.37, 28.4], [1.65, 5.62, 28.52], [-2.22, 5.04, 27.85], [0.22, 3.31, 27.88], [-3.24, 7.68, 27.44], [-1.76, 2.9, 26.96], [1.49, 4.48, 26.95], [-1.58, 6.87, 26.71], [-4.45, 5.81, 26.85], [-0.05, 5.74, 26.18], [-4.22, 3.84, 25.66], [-0.38, 1.07, 26.01]], "relaxed_positions_A": [[-3.03, 6.22, 7.15], [-1.51, 6.82, 8.13], [-3.03, 7.89, 8.98], [-1.51, 5.54, 9.59], [-3.03, 4.59, 10.47], [-4.54, 3.66, 11.36], [-3.03, 5.96, 11.88], [-1.51, 6.88, 12.78], [-3.03, 7.78, 13.68], [-1.51, 5.49, 14.17], [-3.03, 4.59, 15.07], [-4.54, 3.68, 15.98], [-3.03, 5.97, 16.46], [-1.51, 6.88, 17.36], [-3.03, 7.78, 18.27], [-1.51, 5.49, 18.75], [-3.03, 4.59, 19.66], [-4.55, 3.67, 20.55], [-3.06, 5.96, 21.07], [-1.52, 6.86, 21.91], [-3.0, 7.75, 22.93], [-1.48, 5.47, 23.26], [-3.03, 4.56, 24.15], [-2.82, 6.12, 25.33], [-0.0, 1.64, 7.15], [-4.54, 6.82, 8.13], [-0.0, 3.31, 8.98], [-4.54, 5.54, 9.59], [-0.0, 0.0, 10.47], [1.51, 3.66, 11.36], [0.0, 1.37, 11.88], [1.51, 2.29, 12.78], [0.0, 3.2, 13.68], [-4.54, 5.49, 14.17], [0.0, 0.0, 15.07], [1.51, 3.68, 15.98], [0.0, 1.39, 16.46], [1.51, 2.29, 17.36], [0.0, 3.2, 18.27], [-4.54, 5.49, 18.75], [0.0, 0.0, 19.66], [1.53, 3.67, 20.57], [0.01, 1.38, 21.07], [1.5, 2.31, 22.0], [0.01, 3.26, 22.84], [-4.61, 5.47, 23.42], [-3.02, 9.09, 24.39], [1.37, 3.49, 25.15], [-0.0, 6.22, 7.15], [-1.51, 2.24, 8.13], [-3.03, 3.31, 8.98], [1.51, 5.54, 9.59], [-0.0, 4.59, 10.47], [-1.51, 3.66, 11.36], [0.0, 5.96, 11.88], [-1.51, 2.29, 12.78], [-3.03, 3.2, 13.68], [1.51, 5.49, 14.17], [0.0, 4.59, 15.07], [-1.51, 3.68, 15.98], [0.0, 5.97, 16.46], [-1.51, 2.29, 17.36], [-3.03, 3.2, 18.27], [1.51, 5.49, 18.75], [0.0, 4.59, 19.66], [-1.52, 3.68, 20.57], [0.03, 5.98, 21.03], [-1.49, 2.29, 21.98], [-3.06, 3.17, 22.83], [1.55, 5.5, 23.41], [0.0, 4.71, 24.28], [-1.48, 3.64, 24.96], [-2.57, 5.08, 48.89], [0.19, 2.99, 48.84], [-3.19, 7.7, 48.46], [-1.83, 3.19, 48.08], [1.33, 4.21, 47.95], [-1.76, 6.54, 47.98], [-4.53, 5.82, 48.04], [0.03, 5.79, 47.78], [-4.06, 3.69, 47.0], [-0.47, 0.84, 46.98], [-2.49, 5.98, 46.3], [1.1, 3.19, 46.32], [-1.5, 3.42, 45.94], [-2.92, 8.09, 45.51], [-0.13, 2.05, 45.37], [-3.15, 4.38, 45.38], [-0.31, 5.26, 45.31], [-4.77, 5.34, 44.82], [-0.67, 7.32, 44.34], [1.65, 5.56, 44.33], [-2.2, 5.05, 43.77], [0.16, 3.22, 43.77], [-3.25, 7.66, 43.32], [-1.83, 2.95, 42.83], [1.41, 4.38, 42.75], [-1.62, 6.68, 42.75], [-4.44, 5.82, 42.67], [0.01, 5.7, 42.18], [-4.06, 3.72, 41.73], [-0.37, 0.95, 41.72], [-2.55, 6.01, 41.12], [1.14, 3.25, 41.12], [-1.5, 3.41, 40.67], [-2.92, 8.11, 40.18], [-0.1, 2.09, 40.1], [-3.13, 4.38, 40.1], [-0.31, 5.24, 40.02], [-4.76, 5.36, 39.53], [-0.69, 7.34, 39.08], [1.68, 5.52, 39.07], [-2.2, 5.05, 38.47], [0.16, 3.22, 38.48], [-3.25, 7.66, 38.02], [-1.83, 2.95, 37.53], [1.41, 4.38, 37.45], [-1.62, 6.68, 37.45], [-4.44, 5.82, 37.37], [0.01, 5.7, 36.88], [-4.06, 3.72, 36.43], [-0.37, 0.95, 36.43], [-2.55, 6.01, 35.83], [1.14, 3.25, 35.83], [-1.5, 3.41, 35.38], [-2.92, 8.11, 34.88], [-0.1, 2.09, 34.8], [-3.13, 4.38, 34.8], [-0.31, 5.24, 34.72], [-4.76, 5.36, 34.23], [-0.69, 7.34, 33.78], [1.68, 5.52, 33.78], [-2.2, 5.05, 33.18], [0.16, 3.22, 33.18], [-3.25, 7.66, 32.73], [-1.83, 2.95, 32.24], [1.41, 4.38, 32.16], [-1.62, 6.68, 32.16], [-4.44, 5.82, 32.07], [0.01, 5.7, 31.58], [-4.06, 3.74, 31.12], [-0.36, 0.94, 31.13], [-2.53, 6.04, 30.51], [1.17, 3.2, 30.57], [-1.51, 3.43, 30.09], [-2.92, 8.11, 29.62], [-0.1, 2.13, 29.55], [-3.13, 4.39, 29.46], [-0.38, 5.3, 29.4], [-4.78, 5.36, 28.98], [-0.68, 7.36, 28.41], [1.62, 5.62, 28.53], [-2.21, 5.03, 27.84], [0.19, 3.3, 27.91], [-3.25, 7.69, 27.46], [-1.75, 2.89, 26.95], [1.48, 4.5, 26.96], [-1.56, 6.85, 26.71], [-4.44, 5.83, 26.86], [-0.03, 5.73, 26.17], [-4.22, 3.85, 25.65], [-0.36, 1.11, 26.01]], "largest_force_eV_per_A": 0.036}, "notes_on_the_results": {"warnings": ["The joined cell has rearranged, moving an atom of F in MgF₂ by 2.5 Å, and another search could end elsewhere.", "The crystals have begun to react or mix, and the values include that. These atoms have lost at least half of their shortest bonds to their own crystal, and are bonded to the other: 1 F of MgF₂ (from Mg to Fe)."]}, "run_times": ["structure search with the learned potential PET-MAD and D3 (162 atoms): 341 s on 16 vCPUs (AMD EPYC).", "r²SCAN+rVV10 potentials and edges of a bulk crystal in our DFT code, 2 runs (6 to 20 atoms): 3 to 20 s each on 16 vCPUs (AMD EPYC, Intel Xeon).", "HSE06 band edges of a bulk crystal in our DFT code, 2 runs (6 to 20 atoms): 5 to 21 s each on 16 vCPUs (AMD EPYC, Intel Xeon).", "r²SCAN+rVV10 relaxation of a slab in our DFT code, 3 runs (72 to 162 atoms): 56 to 1,462 s each on 16 vCPUs (Intel Xeon).", "r²SCAN+rVV10 single point of a slab in our DFT code (162 atoms): 380 s on 60 vCPUs (AMD EPYC).", "r²SCAN+rVV10 single point of a slab in our DFT code, 2 runs (72 to 90 atoms): 40 to 135 s each on 16 vCPUs (Intel Xeon)."]}